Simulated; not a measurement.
{"series": "Slip in zinc-blende CdTe", "what_changes": "the fault or slip", "about": "These values are gathered from the members' own records, and the series may have further members that aren't given here. A pair of members is compared in the methods that have both. The methods disagree on it if two put it in opposite orders, each by more than any stated margin, and it's otherwise too close to tell if one is within that margin. Signs are counted likewise. A percentage is null where the mean size is within the margin. Agreement between methods doesn't show that they're right.", "quantities": [{"quantity": "the highest energy on the straight path, in mJ/m²", "methods_and_checks": ["r²SCAN relaxed a member in the DFT code, with plane waves and PAW, and any other functional is a single point on that structure, scaled to its own volume but for HSE06 and TASK. The energy of slip hasn't been checked against measurements."], "members": [{"member": "slip by 1/2[1 -1 0] on (1 1 0)", "r2SCAN": 566.0, "HSE06": 589.0, "PBEsol": 549.0, "LDA": 591.0}, {"member": "slip by 1/2[1 -1 0] on (1 1 1), in the glide set", "note": "In HSE06 the DFT code warned of small_band_overlap. That is a numerical caution on a cell with little or no gap, and not a finding.", "r2SCAN": 1625.0, "HSE06": 1634.0, "PBEsol": 1658.0, "LDA": 1805.0}, {"member": "slip by 1/2[1 -1 0] on (1 1 1), in the shuffle set", "r2SCAN": 485.0, "HSE06": 511.0, "PBEsol": 458.0, "LDA": 487.0}, {"member": "slip by 1/2[1 1 0] on (0 0 1)", "r2SCAN": 1015.0, "HSE06": 1057.0, "PBEsol": 961.0, "LDA": 1022.0}, {"member": "slip by 1/6[1 1 -2] on (1 1 1), in the glide set", "r2SCAN": 503.0, "HSE06": 492.0, "PBEsol": 541.0, "LDA": 600.0}, {"member": "slip by 1/6[1 1 -2] on (1 1 1), in the glide set, beside an intrinsic fault, as in twinning", "r2SCAN": 507.0, "HSE06": 497.0, "PBEsol": 546.0, "LDA": 607.0}], "agreement": {"margin": 5.0, "all methods": {"on_each_member's_sign": {"agree": 6, "disagree": 0}, "on_each_pair's_order": {"agree": 10, "disagree": 4, "too_close_to_tell": 1}}, "HSE06 against r2SCAN": {"on_each_member's_sign": {"agree": 6, "disagree": 0}, "on_each_pair's_order": {"agree": 12, "disagree": 2, "too_close_to_tell": 1}, "mean_difference": 13.2, "mean_absolute_difference_as_percent_of_the_mean_size": 2.6, "mean_absolute_difference_in_changes_between_members_as_percent_of_their_mean_size": 5.3}, "PBEsol against r2SCAN": {"on_each_member's_sign": {"agree": 6, "disagree": 0}, "on_each_pair's_order": {"agree": 13, "disagree": 0, "too_close_to_tell": 2}, "mean_difference": 2.0, "mean_absolute_difference_as_percent_of_the_mean_size": 4.4, "mean_absolute_difference_in_changes_between_members_as_percent_of_their_mean_size": 9.7}, "LDA against r2SCAN": {"on_each_member's_sign": {"agree": 6, "disagree": 0}, "on_each_pair's_order": {"agree": 12, "disagree": 2, "too_close_to_tell": 1}, "mean_difference": 68.5, "mean_absolute_difference_as_percent_of_the_mean_size": 8.7, "mean_absolute_difference_in_changes_between_members_as_percent_of_their_mean_size": 17.0}}}, {"quantity": "the highest energy on the path that relaxes sideways, in mJ/m²", "methods_and_checks": ["r²SCAN relaxed a member in the DFT code, with plane waves and PAW, and any other functional is a single point on that structure, scaled to its own volume but for HSE06 and TASK. The energy of slip hasn't been checked against measurements."], "members": [{"member": "slip by 1/2[1 -1 0] on (1 1 0)", "r2SCAN": 471.0, "HSE06": 456.0, "PBEsol": 482.0, "LDA": 558.0}, {"member": "slip by 1/2[1 -1 0] on (1 1 1), in the glide set", "note": "In HSE06 the DFT code warned of small_band_overlap. That is a numerical caution on a cell with little or no gap, and not a finding.", "r2SCAN": 502.0, "HSE06": 492.0, "PBEsol": 541.0, "LDA": 600.0}, {"member": "slip by 1/2[1 -1 0] on (1 1 1), in the shuffle set", "r2SCAN": 407.0, "HSE06": 447.0, "PBEsol": 388.0, "LDA": 408.0}, {"member": "slip by 1/2[1 1 0] on (0 0 1)", "r2SCAN": 927.0, "HSE06": 964.0, "PBEsol": 886.0, "LDA": 951.0}], "agreement": {"margin": 5.0, "all methods": {"on_each_member's_sign": {"agree": 4, "disagree": 0}, "on_each_pair's_order": {"agree": 6, "disagree": 0}}, "HSE06 against r2SCAN": {"on_each_member's_sign": {"agree": 4, "disagree": 0}, "on_each_pair's_order": {"agree": 6, "disagree": 0}, "mean_difference": 13.0, "mean_absolute_difference_as_percent_of_the_mean_size": 4.4, "mean_absolute_difference_in_changes_between_members_as_percent_of_their_mean_size": 13.3}, "PBEsol against r2SCAN": {"on_each_member's_sign": {"agree": 4, "disagree": 0}, "on_each_pair's_order": {"agree": 6, "disagree": 0}, "mean_difference": -2.5, "mean_absolute_difference_as_percent_of_the_mean_size": 4.8, "mean_absolute_difference_in_changes_between_members_as_percent_of_their_mean_size": 17.0}, "LDA against r2SCAN": {"on_each_member's_sign": {"agree": 4, "disagree": 0}, "on_each_pair's_order": {"agree": 6, "disagree": 0}, "mean_difference": 52.5, "mean_absolute_difference_as_percent_of_the_mean_size": 9.1, "mean_absolute_difference_in_changes_between_members_as_percent_of_their_mean_size": 22.3}}}]}